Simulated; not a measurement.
{"formula": "Cs2FeVS4", "space_group": "Fddd", "property": "a calculation that gave no result", "of": {"calculation": "a fit to the energies of spin orders", "settings": {"transition": "Néel"}}, "method": {"name": "a fit to the energies of spin orders, for the crystal as relaxed in r²SCAN+rVV10", "program": "The DFT code for the ground state"}, "notes": ["The remaining notes are on the crystal's structure and ground state.", "r²SCAN's large moments can open a gap in a chalcogenide or pnictide of Fe, Co or Ni that is really a metal, as FeSe is, though a real gap may also be over twice as wide.", "r²SCAN+rVV10 can choose the wrong magnetic order, or give one to a crystal that really has none."], "caution": "Some of these results are doubtful; see the notes after them.", "structure": {"origin_choice": 2, "cell": {"a": 5.495, "b": 13.806, "c": 24.475}, "sites": [["Cs", "16g", 0.125, 0.125, 0.4488], ["Fe", "8a", 0.125, 0.125, 0.125], ["V", "8b", 0.125, 0.125, 0.625], ["S", "32h", 0.1156, 0.2842, 0.9255]], "relaxed_in": "r²SCAN+rVV10", "starting_structure": "a guess, made by putting other elements into another crystal's structure, and relaxing or resizing it with learned potentials"}, "ground_state": {"method": "r²SCAN+rVV10", "program": "dft", "energy_above_hull_meV_per_atom": 0, "magnetic_order": "antiferromagnetic", "kind_of_order_is_decided_in_this_method": false}, "notes_on_the_results": {"notes": ["Those differ slightly, which adds to the error of any difference between the runs, and can by itself fail a check.", "The calculation in r²SCAN+rVV10 gave no ordering temperature. The couplings were to be fitted to the energies of collinear orders. 13 runs were made, in cells of up to 32 atoms, of which 10 are left out, for moments that changed their sizes or directions. The k-meshes have 24 to 48 points. That leaves too few to fix the couplings, so there are no values. Spins that turn over or change size with their order don't follow a Heisenberg model.", "The remaining notes are on the crystal's structure and ground state.", "The magnetic order is undecided, since the lowest states are too close to rank with confidence."]}, "run_times": {"this_calculation": ["r²SCAN+rVV10 single point, 6 runs (spin-polarised): from 10 s (16 atoms, 48 k-points) to 98 s (32 atoms, 24 k-points) on 16 vCPUs (Intel Xeon), summing to 4.0 min.", "r²SCAN+rVV10 single point, 7 runs (spin-polarised): from 52 s (16 atoms, 48 k-points) to 2.2 min (32 atoms, 24 k-points) on 16 vCPUs (Intel Xeon), summing to 11 min.", "Together these used 4.1 vCPU-hours."]}}